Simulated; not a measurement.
{"material": "R-3c IrF₃(10-11) on Fm-3m YN(100)", "family": "junctions of semiconductors and insulators", "design": {"substrate": "YN", "film": "IrF3", "fit": 1}, "method": "One abrupt interface between two stoichiometric slabs in vacuum, at 0 K, with the film strained to the substrate. Indices are on the axes of each space group's standard setting. Each crystal was relaxed beforehand in r²SCAN+rVV10 in VASP. The learned potential PET-MAD ranked its faces and endings, and with D3 chose the arrangement, and but for magnetic metals and some other magnets set the film's thinning and inner displacements and each slab's far face, which DFT holds as they are. r²SCAN+rVV10 in our DFT code (PAW, 480 eV, dipole correction) relaxed up to 6 Å on each side of the interface, and the same atoms of each slab alone, for up to three pairs of endings. The values are those of the pair with the highest work of separation less the cost of its two cuts, which is the potential's less what the bare slabs gain in DFT. That pair's bare film is then compared, by its shape, with a table, made once beforehand, of the substrates that this library's calculations relaxed for the same cut of its face. Here the most like of them lies clearly above the lowest in a cell that tiles this one, of those with no more paired anions. So the film is also started from that lowest slab, strained to fit, and relaxed and run in the same way as the search's. It ends 0.13 J/m² lower, so the work of separation, the film's bare levels and the dipole are that film's. The field that carries the film's band edges to the interface in the joined cell is still fitted with the search's own film. Band edges are those of the unstrained bulk crystals in HSE06, plus any spin–orbit shift, lined up by the atoms' potentials in each slab's middle, and followed to the interface along any field there. The spin–orbit shifts of YN and IrF₃ are from r²SCAN in VASP.", "check_against_measurements": {"summary": "The valence offsets were compared with published measurements on 103 pairs, whatever face was measured, and the conduction offsets on 40, many of them derived from measured gaps. They were 0.91 and 0.93 eV off (root mean square). Half of the valence offsets were within 0.38 eV, but 19 missed by over 1 eV, and the worst by 3.9 eV. Sorted afterwards, those with a face that is said to be made neutral by a partly filled plane, or with a warning of a field, did no better than predicting no change, and those with a gap of over 6 eV were about 1.2 eV off. The work and the dipole are unchecked. About a fifth of the library was added after this comparison: most of its magnets, ordered alloys and semimetals, every crystal of over 24 atoms, and those with Pr, Nd or a noble gas.", "properties": {"valence offset": {"bar": "missed, with a mean error in a change of 0.92 eV, against a bar of 0.35 and 1.76 for predicting no change", "least_change_taken_as_resolved": "0.95 eV"}, "conduction offset": {"bar": "missed, with a mean error in a change of 0.70 eV, against a bar of 0.35 and 1.42 for predicting no change", "least_change_taken_as_resolved": "0.95 eV"}}}, "known_limit": "Our DFT code often warns that a k-mesh, which is shifted off Γ, lacks the crystal's symmetry. For 107 bulk crystals with that warning, the HSE06 gaps were within 0.1 eV of VASP's. Its effect on the slabs is untested.", "warnings": ["Nothing tests how far the two crystals would react in time, or whether this interface could be grown. Other faces, endings or oxygen contents can give very different values."], "caution": "Some of these results are doubtful; see the notes after them.", "substrate": {"formula": "YN", "space_group": "Fm-3m", "lattice_lengths_A": [4.887, 4.887, 4.887], "face": "(100)", "cells_in_the_ending": 1, "outer_planes_before_relaxing": "YN, YN at 2.4 Å", "on_the_relaxed_bare_face": "each element's outermost atom lies at a depth of 0.0 Å for Y and 0.0 Å for N", "hse06_gap_eV": 1.06, "r2scan_rvv10_gap_without_spin_orbit_coupling_eV": 0.55, "spin_orbit_coupling_included": true, "bare_ionisation_energy_eV": 4.0, "bare_electron_affinity_eV": 2.94}, "film": {"formula": "IrF3", "space_group": "R-3c", "lattice_lengths_A": [4.888, 4.888, 13.604], "face": "(10-11)", "cells_in_the_ending": 2, "outer_planes_before_relaxing": "IrF₂, F₂ at 1.0 Å, Ir₂F₂ at 1.9 Å, F₂ at 2.3 Å", "on_the_relaxed_bare_face": "each element's outermost atom lies at a depth of 0.0 Å for F and 1.2 Å for Ir", "note": "The lattice lengths are the unstrained crystal's, and the bare levels the strained film's.", "hse06_gap_eV": 3.23, "r2scan_rvv10_gap_without_spin_orbit_coupling_eV": 1.74, "spin_orbit_coupling_included": true, "bare_ionisation_energy_eV": 8.06, "bare_electron_affinity_eV": 4.83}, "fit": "2 cells of IrF₃(10-11) on 4 of YN(100), with [1-210] along [001], in 47.8 Å² and 152 atoms; the film is strained by +2.9% and +0.0% in the plane and −1.6% along its normal", "values": {"valence_offset_eV": -0.27, "conduction_offset_eV": 1.9, "work_of_separation_J_per_m2": 2.08, "shortest_distance_across_A": 1.93, "interface_dipole_eV": 3.77, "alignment": "straddling (type I), with the lower conduction edge in YN and the higher valence edge in YN"}, "standard_errors": {}, "definitions": {"valence_offset_eV": "The film's valence edge less the substrate's.", "conduction_offset_eV": "The film's conduction edge less the substrate's.", "work_of_separation_J_per_m2": "The energy to part the interface into two relaxed slabs, with the film still strained.", "shortest_distance_across_A": "The shortest distance between an atom of the substrate and one of the film.", "interface_dipole_eV": "How far joining raises the film's levels against the substrate's, from where a common vacuum level puts them."}, "search": ["the learned potential PET-MAD, with D3's dispersion, relaxed 32 placings, and has a work of separation of 2.34 J/m² for this one, against its own bare slabs", "YN ends, before relaxing and in one cell of its face, in YN, YN at 2.4 Å", "IrF₃(10-11) is made neutral by a partly filled outer plane, and ends, before relaxing and in 2 cells of its face, in IrF₂, F₂ at 1.0 Å, Ir₂F₂ at 1.9 Å, F₂ at 2.3 Å"], "other_endings": [], "bonding": "shortest distance across 1.93 Å (Ir–N, the film's atom first); contacts within 1.17 times their covalent radii and 0.7 Å of both atoms' shortest: Ir–N 4.2 per nm² at 1.93–1.99 Å, F–Y 12.6 per nm² at 2.23–2.85 Å, Ir–Y 4.2 per nm² at 2.49–2.61 Å", "structure": {"cell_A": [[3.455, 3.455, 0.0], [-6.911, 6.911, 0.0], [0.0, 0.0, 56.0]], "symbols": "Y N Y N Y N Y N Y N Y N Y N Y N Y N Y N Y N Y N Y N Y N Y N Y N Y N Y N Y N Y N Y N Y N Y N Y N Y N Y N Y N Y N Y N Y N Y N Y N Y N Y N Y N Y N Y N Y N Y N Y N Ir F F F F F F Ir Ir F F F F F F Ir Ir F F F F F F Ir Ir F F F F F F Ir Ir F F F F F F Ir Ir F F F F F F Ir Ir F F F F F F Ir Ir F F F F F F Ir Ir F F F F F F Ir", "substrate_atoms": 80, "positions_from_the_learned_potential_A": [[-1.73, 5.18, 7.39], [-0.0, 6.91, 7.42], [-3.45, 3.46, 9.77], [-1.73, 5.18, 9.75], [-1.73, 5.18, 12.22], [-0.0, 3.46, 12.22], [-0.0, 6.91, 14.66], [-1.73, 5.18, 14.66], [-1.73, 5.18, 17.11], [-3.46, 6.91, 17.11], [-3.46, 3.46, 19.55], [-1.73, 5.18, 19.55], [-1.73, 5.18, 21.99], [-0.0, 3.46, 21.99], [-3.46, 3.46, 24.44], [-1.73, 5.18, 24.44], [-1.67, 5.24, 26.91], [-3.52, 6.9, 26.89], [-3.12, 3.47, 29.18], [-1.64, 5.51, 29.26], [-1.73, 8.64, 7.39], [-3.46, 6.91, 7.42], [-3.45, 6.91, 9.77], [-1.73, 8.64, 9.75], [-1.73, 8.64, 12.22], [-0.0, 6.91, 12.22], [-3.46, 6.91, 14.66], [-1.73, 8.64, 14.66], [-1.73, 8.64, 17.11], [-6.91, 6.91, 17.11], [-3.46, 6.91, 19.55], [-1.73, 8.64, 19.55], [-1.73, 8.64, 21.99], [-0.0, 6.91, 21.99], [-3.46, 6.91, 24.44], [-1.73, 8.64, 24.44], [-1.78, 8.62, 26.94], [-3.46, 10.31, 26.8], [-3.7, 6.95, 29.33], [-1.74, 8.4, 29.32], [-5.18, 8.64, 7.39], [3.45, 3.45, 7.42], [-6.91, 6.91, 9.77], [1.72, 1.73, 9.75], [1.73, 1.73, 12.22], [-3.46, 6.91, 12.22], [3.46, 3.46, 14.66], [-5.18, 8.64, 14.66], [1.73, 1.73, 17.11], [-0.0, 3.46, 17.11], [0.0, 0.0, 19.55], [1.73, 1.73, 19.55], [1.73, 1.73, 21.99], [-3.46, 6.91, 21.99], [0.0, 0.0, 24.44], [1.73, 1.73, 24.44], [1.69, 1.74, 26.91], [-0.04, 3.49, 26.86], [3.37, 3.49, 29.71], [1.54, 1.7, 29.15], [1.73, 5.18, 7.39], [-0.0, 3.45, 7.42], [0.0, 3.46, 9.77], [1.72, 5.18, 9.75], [1.73, 5.18, 12.22], [3.46, 3.46, 12.22], [-0.0, 3.46, 14.66], [1.73, 5.18, 14.66], [1.73, 5.18, 17.11], [-0.0, 6.91, 17.11], [0.0, 3.46, 19.55], [1.73, 5.18, 19.55], [-1.73, 1.73, 21.99], [3.46, 3.46, 21.99], [0.0, 3.46, 24.44], [1.73, 5.18, 24.44], [-1.66, 1.67, 26.9], [-3.39, 3.49, 26.82], [0.08, 3.44, 29.54], [1.78, 5.05, 29.19], [-4.27, 6.86, 47.67], [-4.19, 8.76, 48.29], [-2.51, 4.09, 48.61], [-2.48, 6.66, 48.59], [1.99, 4.73, 48.12], [-6.02, 7.39, 47.05], [-0.58, 5.46, 47.27], [-2.42, 5.25, 47.15], [2.45, 3.36, 46.9], [-4.63, 4.95, 46.77], [0.5, 3.01, 46.68], [-3.94, 8.78, 45.64], [-2.19, 3.69, 45.95], [-2.4, 6.3, 45.34], [-1.08, 1.15, 45.33], [-2.17, 8.24, 44.93], [-0.53, 3.06, 44.96], [-5.29, 6.74, 44.62], [-0.06, 4.99, 44.62], [-3.91, 4.28, 43.99], [1.13, 2.54, 43.93], [-3.24, 8.19, 43.22], [-1.52, 3.01, 43.22], [-0.01, 6.08, 42.94], [-5.19, 7.8, 42.94], [-1.96, 5.69, 42.66], [-0.23, 0.51, 42.66], [-4.69, 6.13, 41.94], [0.49, 4.4, 41.94], [-3.4, 3.67, 41.23], [1.79, 1.94, 41.23], [-3.01, 5.62, 40.95], [2.17, 3.89, 40.95], [-2.63, 7.57, 40.67], [-0.9, 2.39, 40.67], [-1.33, 5.11, 39.95], [-6.51, 6.84, 39.95], [-4.06, 5.55, 39.24], [1.13, 3.82, 39.24], [-0.82, 3.43, 38.96], [-2.55, 8.62, 38.96], [-2.77, 3.05, 38.68], [-4.5, 8.23, 38.68], [-2.05, 6.94, 37.96], [-0.32, 1.76, 37.96], [-0.75, 4.48, 37.25], [-5.94, 6.21, 37.25], [-0.37, 6.43, 36.97], [-5.55, 8.16, 36.97], [-3.44, 4.93, 36.7], [1.74, 3.2, 36.7], [-2.12, 2.49, 36.02], [-3.87, 7.68, 35.98], [-1.43, 6.37, 35.27], [0.31, 1.19, 35.26], [1.81, 4.29, 34.98], [-3.39, 6.0, 35.0], [-0.16, 4.02, 34.67], [-5.36, 5.75, 34.67], [-2.85, 4.31, 34.01], [2.22, 2.67, 33.87], [-1.46, 1.88, 33.28], [-3.35, 7.11, 33.36], [-1.18, 3.85, 32.95], [-2.97, 9.05, 32.95], [-1.04, 5.78, 32.44], [-6.19, 7.31, 31.93], [0.39, 3.45, 31.77], [-4.73, 4.99, 32.13], [-2.06, 3.58, 31.2], [-3.99, 8.74, 31.29], [-1.55, 6.92, 30.82]], "relaxed_positions_A": [[-1.73, 5.18, 7.39], [-0.0, 6.91, 7.42], [-3.45, 3.46, 9.77], [-1.73, 5.18, 9.75], [-1.73, 5.18, 12.22], [0.0, 3.46, 12.22], [0.0, 6.91, 14.66], [-1.73, 5.18, 14.66], [-1.73, 5.18, 17.11], [-3.46, 6.91, 17.11], [-3.46, 3.46, 19.55], [-1.73, 5.18, 19.55], [-1.73, 5.18, 21.99], [0.0, 3.46, 21.99], [-3.46, 3.46, 24.44], [-1.73, 5.18, 24.44], [-1.67, 5.23, 26.85], [-3.49, 6.9, 26.97], [-3.03, 3.46, 29.16], [-1.65, 5.51, 29.35], [-1.73, 8.64, 7.39], [-3.46, 6.91, 7.42], [-3.45, 6.91, 9.77], [-1.73, 8.64, 9.75], [-1.73, 8.64, 12.22], [0.0, 6.91, 12.22], [-3.46, 6.91, 14.66], [-1.73, 8.64, 14.66], [-1.73, 8.64, 17.11], [-6.91, 6.91, 17.11], [-3.46, 6.91, 19.55], [-1.73, 8.64, 19.55], [-1.73, 8.64, 21.99], [0.0, 6.91, 21.99], [-3.46, 6.91, 24.44], [-1.73, 8.64, 24.44], [-1.78, 8.63, 26.92], [-3.46, 10.31, 26.81], [-3.83, 6.98, 29.39], [-1.76, 8.43, 29.39], [-5.18, 8.64, 7.39], [3.45, 3.45, 7.42], [-6.91, 6.91, 9.77], [1.72, 1.73, 9.75], [1.73, 1.73, 12.22], [-3.46, 6.91, 12.22], [3.46, 3.46, 14.66], [-5.18, 8.64, 14.66], [1.73, 1.73, 17.11], [0.0, 3.46, 17.11], [0.0, 0.0, 19.55], [1.73, 1.73, 19.55], [1.73, 1.73, 21.99], [-3.46, 6.91, 21.99], [0.0, 0.0, 24.44], [1.73, 1.73, 24.44], [1.69, 1.74, 26.88], [-0.05, 3.49, 26.88], [3.33, 3.51, 29.68], [1.51, 1.7, 29.13], [1.73, 5.18, 7.39], [-0.0, 3.45, 7.42], [0.0, 3.46, 9.77], [1.72, 5.18, 9.75], [1.73, 5.18, 12.22], [3.46, 3.46, 12.22], [0.0, 3.46, 14.66], [1.73, 5.18, 14.66], [1.73, 5.18, 17.11], [0.0, 6.91, 17.11], [0.0, 3.46, 19.55], [1.73, 5.18, 19.55], [-1.73, 1.73, 21.99], [3.46, 3.46, 21.99], [0.0, 3.46, 24.44], [1.73, 5.18, 24.44], [-1.65, 1.66, 26.87], [-3.43, 3.48, 26.86], [0.12, 3.41, 29.49], [1.77, 5.07, 29.18], [-4.26, 6.88, 47.6], [-4.18, 8.78, 48.22], [-2.5, 4.11, 48.54], [-2.47, 6.68, 48.51], [2.0, 4.75, 48.04], [-6.02, 7.41, 46.98], [-0.57, 5.47, 47.2], [-2.41, 5.27, 47.07], [2.46, 3.38, 46.83], [-4.62, 4.97, 46.7], [0.51, 3.02, 46.61], [-3.93, 8.8, 45.57], [-2.18, 3.71, 45.88], [-2.39, 6.31, 45.27], [-1.08, 1.17, 45.26], [-2.16, 8.26, 44.86], [-0.52, 3.08, 44.89], [-5.28, 6.76, 44.55], [-0.05, 5.01, 44.55], [-3.9, 4.3, 43.92], [1.14, 2.56, 43.86], [-3.23, 8.21, 43.15], [-1.51, 3.02, 43.15], [-0.0, 6.09, 42.87], [-5.18, 7.82, 42.87], [-1.95, 5.71, 42.59], [-0.22, 0.53, 42.59], [-4.68, 6.14, 41.87], [0.5, 4.42, 41.87], [-3.39, 3.69, 41.16], [1.8, 1.96, 41.16], [-3.0, 5.64, 40.88], [2.18, 3.91, 40.88], [-2.62, 7.59, 40.6], [-0.89, 2.41, 40.6], [-1.32, 5.13, 39.88], [-6.5, 6.86, 39.88], [-4.05, 5.56, 39.17], [1.14, 3.84, 39.17], [-0.81, 3.45, 38.89], [-2.54, 8.63, 38.89], [-2.76, 3.07, 38.61], [-4.49, 8.25, 38.61], [-2.04, 6.96, 37.89], [-0.31, 1.77, 37.89], [-0.75, 4.5, 37.18], [-5.93, 6.23, 37.18], [-0.36, 6.45, 36.9], [-5.54, 8.18, 36.9], [-3.43, 4.95, 36.62], [1.75, 3.22, 36.62], [-2.1, 2.5, 35.96], [-3.87, 7.7, 35.9], [-1.42, 6.38, 35.2], [0.34, 1.21, 35.18], [1.83, 4.31, 34.91], [-3.37, 6.01, 34.94], [-0.14, 4.03, 34.62], [-5.34, 5.74, 34.63], [-2.82, 4.32, 33.98], [2.26, 2.7, 33.77], [-1.45, 1.95, 33.23], [-3.33, 7.11, 33.3], [-1.17, 3.91, 32.9], [-2.93, 9.04, 32.89], [-0.96, 5.84, 32.36], [-6.15, 7.3, 31.86], [0.38, 3.46, 31.71], [-4.7, 4.93, 32.08], [-2.14, 3.67, 31.2], [-3.96, 8.71, 31.23], [-1.55, 6.93, 30.67]], "largest_force_eV_per_A": 0.068}, "notes_on_the_results": {"warnings": ["The slab of IrF₃ carries a field, by which its levels are put 0.23 eV higher at the interface than in its middle. The values are less sure for that.", "Alone, the slab of IrF₃ has states deep in its gap, as a face that isn't fully reconstructed does. Its bare levels, the dipole and the work may therefore be far from a real surface's, and so may the line-up where the crystals hardly bond.", "The crystals have begun to react or mix, and the values include that. These atoms have lost at least half of their shortest bonds to their own crystal, and are bonded to the other: 1 F of IrF₃ (from Ir to Y).", "Alone, the slab of IrF₃ has rearranged, moving an atom of F by 1.9 Å. Its bare levels are that slab's, and the work is measured against it.", "The joined cell is the search's own, and wasn't started again from the lower bare film, so it may not be the lowest. A lower one would have a higher work, and could have another line-up and dipole.", "The comparison with measurements had each search's own bare slabs and joined cell, so it doesn't test a work that is found this way."]}, "run_times": ["structure search with the learned potential PET-MAD and D3 (152 atoms): 648 s on 16 vCPUs (AMD EPYC).", "r²SCAN+rVV10 potentials and edges of a bulk crystal in our DFT code, 2 runs (2 to 8 atoms): 4 to 5 s each on 16 vCPUs (AMD EPYC).", "HSE06 band edges of a bulk crystal in our DFT code, 2 runs (2 to 8 atoms): 5 to 9 s each on 16 vCPUs (AMD EPYC).", "r²SCAN+rVV10 relaxation of a slab in our DFT code, 3 runs (72 to 152 atoms): 52 to 771 s each on 16 vCPUs (Intel Xeon).", "r²SCAN+rVV10 single point of a slab in our DFT code, 3 runs (72 to 152 atoms): 41 to 169 s each on 16 vCPUs (Intel Xeon).", "r²SCAN+rVV10 relaxation of the film that starts from the table's slab in our DFT code (72 atoms): 110 s on 16 vCPUs (Intel Xeon).", "r²SCAN+rVV10 single point of the film that starts from the table's slab in our DFT code (72 atoms): 30 s on 16 vCPUs (Intel Xeon).", "HSE06 band edges of YN, at listed points and over the zone, in our DFT code (2 atoms): 8 s on 16 vCPUs (Intel Xeon).", "HSE06 band edges of IrF₃, at listed points and over the zone, in our DFT code (8 atoms): 14 s on 16 vCPUs (Intel Xeon)."]}